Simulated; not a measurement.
{"series": "Solutes at the B step (close-packed, with a triangular microfacet) on Ru(0001)", "what_changes": "the guest", "about": "These values are gathered from the members' own records, and the series may have further members that aren't given here. A pair of members is compared in the methods that have both. The methods disagree on it if two put it in opposite orders, each by more than any stated margin, and it's otherwise too close to tell if one is within that margin. Signs are counted likewise. A percentage is null where the mean size is within the margin. Agreement between methods doesn't show that they're right.", "quantities": [{"quantity": "the binding to the step, in eV", "methods_and_checks": ["Single points in VASP on PBEsol's structures, each stretched to the method's own bulk lattice, at 0 K and with no reconstruction. The method missed our check of whether guests gather at steps: r²SCAN+rVV10 matched 27 of 29 observations on our usual k-mesh, but so does always guessing steps. The cell's size is the largest numerical error that we found. In PBEsol tests of guests on Cu, Mo and Ru, terraces about 1.5 times as wide moved the binding by 0.01 to 0.12 eV, which is 5 to 40% of those over 0.1 eV."], "members": [{"member": "Ag", "note": "The single points leave forces of up to 0.44 eV/Å in RPBE, so relaxing further in that method would change the energy more than usual.", "r²SCAN+rVV10": 0.27, "PBEsol": 0.31, "RPBE": 0.28}, {"member": "Al", "r²SCAN+rVV10": 0.08, "PBEsol": 0.11, "RPBE": 0.03}, {"member": "Au", "note": "The single points leave forces of up to 0.36 eV/Å in RPBE, so relaxing further in that method would change the energy more than usual.", "r²SCAN+rVV10": 0.15, "PBEsol": 0.18, "RPBE": 0.2}, {"member": "Co", "PBEsol": 0.16, "RPBE": 0.12, "LDA": 0.16}, {"member": "Cu", "r²SCAN+rVV10": 0.17, "PBEsol": 0.22, "RPBE": 0.17}, {"member": "In", "r²SCAN+rVV10": 0.21, "PBEsol": 0.26, "RPBE": 0.22}, {"member": "Mn", "note": "The single points leave forces of up to 0.88 eV/Å in r²SCAN+rVV10 and 0.39 eV/Å in RPBE, so relaxing further in those methods would change the energy more than usual. In r²SCAN+rVV10 the guest's moment differs by up to 1.3 μB from that with which its site was relaxed, so the structure may not suit that state. In r²SCAN+rVV10 the host itself takes up moments whose sizes add up to as much as 5 μB, so that method's values are for a magnetised slab.", "r²SCAN+rVV10": 0.19, "PBEsol": 0.15, "RPBE": 0.12}, {"member": "Mo", "r²SCAN+rVV10": 0.17, "PBEsol": 0.15, "RPBE": 0.19}, {"member": "Si", "r²SCAN+rVV10": 0.35, "PBEsol": 0.35, "RPBE": 0.3}, {"member": "Sn", "r²SCAN+rVV10": 0.34, "PBEsol": 0.37, "RPBE": 0.33}, {"member": "W", "r²SCAN+rVV10": 0.32, "PBEsol": 0.28, "RPBE": 0.33}], "agreement": {"margin": 0.05, "all methods": {"on_each_member's_sign": {"agree": 10, "disagree": 0, "too_close_to_tell": 1}, "on_each_pair's_order": {"agree": 30, "disagree": 0, "too_close_to_tell": 25}}, "RPBE against PBEsol": {"on_each_member's_sign": {"agree": 10, "disagree": 0, "too_close_to_tell": 1}, "on_each_pair's_order": {"agree": 31, "disagree": 0, "too_close_to_tell": 24}, "mean_difference": -0.0227, "mean_absolute_difference_as_percent_of_the_mean_size": 18.5, "mean_absolute_difference_in_changes_between_members_as_percent_of_their_mean_size": 43.1}, "r²SCAN+rVV10 against PBEsol": {"on_each_member's_sign": {"agree": 10, "disagree": 0}, "on_each_pair's_order": {"agree": 27, "disagree": 0, "too_close_to_tell": 18}, "mean_difference": -0.013, "mean_absolute_difference_as_percent_of_the_mean_size": 13.9, "mean_absolute_difference_in_changes_between_members_as_percent_of_their_mean_size": 37.5}}}, {"quantity": "the energy in the edge, relative to that in the terrace, in eV", "methods_and_checks": ["Single points in VASP on PBEsol's structures, each stretched to the method's own bulk lattice, at 0 K and with no reconstruction. The method missed our check of whether guests gather at steps: r²SCAN+rVV10 matched 27 of 29 observations on our usual k-mesh, but so does always guessing steps. The cell's size is the largest numerical error that we found. In PBEsol tests of guests on Cu, Mo and Ru, terraces about 1.5 times as wide moved the binding by 0.01 to 0.12 eV, which is 5 to 40% of those over 0.1 eV."], "members": [{"member": "Ag", "note": "The single points leave forces of up to 0.44 eV/Å in RPBE, so relaxing further in that method would change the energy more than usual.", "r²SCAN+rVV10": -0.27, "PBEsol": -0.31, "RPBE": -0.31}, {"member": "Al", "r²SCAN+rVV10": -0.08, "PBEsol": -0.11, "RPBE": -0.03}, {"member": "Au", "note": "The single points leave forces of up to 0.36 eV/Å in RPBE, so relaxing further in that method would change the energy more than usual.", "r²SCAN+rVV10": -0.15, "PBEsol": -0.18, "RPBE": -0.2}, {"member": "Co", "PBEsol": -0.16, "RPBE": -0.12, "LDA": -0.16}, {"member": "Cu", "r²SCAN+rVV10": -0.17, "PBEsol": -0.22, "RPBE": -0.17}, {"member": "In", "r²SCAN+rVV10": -0.21, "PBEsol": -0.26, "RPBE": -0.22}, {"member": "Mn", "note": "The single points leave forces of up to 0.88 eV/Å in r²SCAN+rVV10 and 0.39 eV/Å in RPBE, so relaxing further in those methods would change the energy more than usual. In r²SCAN+rVV10 the guest's moment differs by up to 1.3 μB from that with which its site was relaxed, so the structure may not suit that state. In r²SCAN+rVV10 the host itself takes up moments whose sizes add up to as much as 5 μB, so that method's values are for a magnetised slab.", "r²SCAN+rVV10": -0.19, "PBEsol": -0.15, "RPBE": -0.12}, {"member": "Mo", "r²SCAN+rVV10": 0.03, "PBEsol": 0.02, "RPBE": 0.05}, {"member": "Si", "r²SCAN+rVV10": -0.35, "PBEsol": -0.35, "RPBE": -0.3}, {"member": "Sn", "r²SCAN+rVV10": -0.34, "PBEsol": -0.37, "RPBE": -0.33}, {"member": "W", "r²SCAN+rVV10": 0.18, "PBEsol": 0.17, "RPBE": 0.19}], "agreement": {"margin": 0.05, "all methods": {"on_each_member's_sign": {"agree": 9, "disagree": 0, "too_close_to_tell": 2}, "on_each_pair's_order": {"agree": 40, "disagree": 0, "too_close_to_tell": 15}}, "RPBE against PBEsol": {"on_each_member's_sign": {"agree": 9, "disagree": 0, "too_close_to_tell": 2}, "on_each_pair's_order": {"agree": 41, "disagree": 0, "too_close_to_tell": 14}, "mean_difference": 0.0327, "mean_absolute_difference_as_percent_of_the_mean_size": 17.4, "mean_absolute_difference_in_changes_between_members_as_percent_of_their_mean_size": 16.2}, "r²SCAN+rVV10 against PBEsol": {"on_each_member's_sign": {"agree": 9, "disagree": 0, "too_close_to_tell": 1}, "on_each_pair's_order": {"agree": 36, "disagree": 0, "too_close_to_tell": 9}, "mean_difference": 0.021, "mean_absolute_difference_as_percent_of_the_mean_size": 13.6, "mean_absolute_difference_in_changes_between_members_as_percent_of_their_mean_size": 15.5}}}, {"quantity": "the energy in the foot, relative to that in the terrace, in eV", "methods_and_checks": ["Single points in VASP on PBEsol's structures, each stretched to the method's own bulk lattice, at 0 K and with no reconstruction. The method missed our check of whether guests gather at steps: r²SCAN+rVV10 matched 27 of 29 observations on our usual k-mesh, but so does always guessing steps. The cell's size is the largest numerical error that we found. In PBEsol tests of guests on Cu, Mo and Ru, terraces about 1.5 times as wide moved the binding by 0.01 to 0.12 eV, which is 5 to 40% of those over 0.1 eV."], "members": [{"member": "Ag", "note": "The single points leave forces of up to 0.44 eV/Å in RPBE, so relaxing further in that method would change the energy more than usual.", "r²SCAN+rVV10": 1.21, "PBEsol": 1.17, "RPBE": 1.18}, {"member": "Al", "r²SCAN+rVV10": 0.71, "PBEsol": 0.74, "RPBE": 0.57}, {"member": "Au", "note": "The single points leave forces of up to 0.36 eV/Å in RPBE, so relaxing further in that method would change the energy more than usual.", "r²SCAN+rVV10": 1.11, "PBEsol": 1.07, "RPBE": 1.07}, {"member": "Co", "PBEsol": 0.2, "RPBE": 0.21, "LDA": 0.17}, {"member": "Cu", "r²SCAN+rVV10": 0.65, "PBEsol": 0.67, "RPBE": 0.63}, {"member": "In", "r²SCAN+rVV10": 1.62, "PBEsol": 1.63, "RPBE": 1.5}, {"member": "Mn", "note": "The single points leave forces of up to 0.88 eV/Å in r²SCAN+rVV10 and 0.39 eV/Å in RPBE, so relaxing further in those methods would change the energy more than usual. In r²SCAN+rVV10 the guest's moment differs by up to 1.3 μB from that with which its site was relaxed, so the structure may not suit that state. In r²SCAN+rVV10 the host itself takes up moments whose sizes add up to as much as 5 μB, so that method's values are for a magnetised slab.", "r²SCAN+rVV10": 0.47, "PBEsol": 0.14, "RPBE": 0.25}, {"member": "Mo", "r²SCAN+rVV10": -0.17, "PBEsol": -0.15, "RPBE": -0.19}, {"member": "Si", "r²SCAN+rVV10": 0.71, "PBEsol": 0.7, "RPBE": 0.59}, {"member": "Sn", "r²SCAN+rVV10": 1.6, "PBEsol": 1.61, "RPBE": 1.45}, {"member": "W", "r²SCAN+rVV10": -0.32, "PBEsol": -0.28, "RPBE": -0.33}], "agreement": {"margin": 0.05, "all methods": {"on_each_member's_sign": {"agree": 11, "disagree": 0}, "on_each_pair's_order": {"agree": 50, "disagree": 1, "too_close_to_tell": 4}}, "RPBE against PBEsol": {"on_each_member's_sign": {"agree": 11, "disagree": 0}, "on_each_pair's_order": {"agree": 50, "disagree": 1, "too_close_to_tell": 4}, "mean_difference": -0.0518, "mean_absolute_difference_as_percent_of_the_mean_size": 9.9, "mean_absolute_difference_in_changes_between_members_as_percent_of_their_mean_size": 12.7}, "r²SCAN+rVV10 against PBEsol": {"on_each_member's_sign": {"agree": 10, "disagree": 0}, "on_each_pair's_order": {"agree": 42, "disagree": 0, "too_close_to_tell": 3}, "mean_difference": 0.029, "mean_absolute_difference_as_percent_of_the_mean_size": 6.7, "mean_absolute_difference_in_changes_between_members_as_percent_of_their_mean_size": 11.7}}}, {"quantity": "the energy added against the step, relative to that in the terrace, in eV", "methods_and_checks": ["Single points in VASP on PBEsol's structures, each stretched to the method's own bulk lattice, at 0 K and with no reconstruction. The method missed our check of whether guests gather at steps: r²SCAN+rVV10 matched 27 of 29 observations on our usual k-mesh, but so does always guessing steps. The cell's size is the largest numerical error that we found. In PBEsol tests of guests on Cu, Mo and Ru, terraces about 1.5 times as wide moved the binding by 0.01 to 0.12 eV, which is 5 to 40% of those over 0.1 eV."], "members": [{"member": "Ag", "note": "The single points leave forces of up to 0.44 eV/Å in RPBE, so relaxing further in that method would change the energy more than usual.", "r²SCAN+rVV10": -0.27, "PBEsol": -0.3, "RPBE": -0.4}, {"member": "Al", "r²SCAN+rVV10": 0.47, "PBEsol": 0.38, "RPBE": 0.47}, {"member": "Au", "note": "The single points leave forces of up to 0.36 eV/Å in RPBE, so relaxing further in that method would change the energy more than usual.", "r²SCAN+rVV10": 0.04, "PBEsol": 0.03, "RPBE": -0.12}, {"member": "Co", "PBEsol": 0.29, "RPBE": 0.23}, {"member": "Cu", "r²SCAN+rVV10": 0.03, "PBEsol": -0.04, "RPBE": -0.05}, {"member": "In", "r²SCAN+rVV10": 0.17, "PBEsol": 0.06, "RPBE": 0.06}, {"member": "Mn", "note": "The single points leave forces of up to 0.88 eV/Å in r²SCAN+rVV10 and 0.39 eV/Å in RPBE, so relaxing further in those methods would change the energy more than usual. In r²SCAN+rVV10 the guest's moment differs by up to 1.3 μB from that with which its site was relaxed, so the structure may not suit that state. In r²SCAN+rVV10 the host itself takes up moments whose sizes add up to as much as 5 μB, so that method's values are for a magnetised slab.", "r²SCAN+rVV10": 0.09, "PBEsol": 0.17, "RPBE": 0.14}, {"member": "Mo", "r²SCAN+rVV10": 0.67, "PBEsol": 0.67, "RPBE": 0.64}, {"member": "Si", "r²SCAN+rVV10": 0.06, "PBEsol": 0.05, "RPBE": 0.07}, {"member": "Sn", "r²SCAN+rVV10": 0.07, "PBEsol": 0.0, "RPBE": 0.0}, {"member": "W", "r²SCAN+rVV10": 0.99, "PBEsol": 0.96, "RPBE": 0.94}], "agreement": {"margin": 0.05, "all methods": {"on_each_member's_sign": {"agree": 7, "disagree": 0, "too_close_to_tell": 4}, "on_each_pair's_order": {"agree": 43, "disagree": 2, "too_close_to_tell": 10}}, "RPBE against PBEsol": {"on_each_member's_sign": {"agree": 7, "disagree": 0, "too_close_to_tell": 4}, "on_each_pair's_order": {"agree": 48, "disagree": 1, "too_close_to_tell": 6}, "mean_difference": -0.0264, "mean_absolute_difference_as_percent_of_the_mean_size": 17.3, "mean_absolute_difference_in_changes_between_members_as_percent_of_their_mean_size": 17.8}, "r²SCAN+rVV10 against PBEsol": {"on_each_member's_sign": {"agree": 6, "disagree": 0, "too_close_to_tell": 4}, "on_each_pair's_order": {"agree": 33, "disagree": 1, "too_close_to_tell": 11}, "mean_difference": 0.034, "mean_absolute_difference_as_percent_of_the_mean_size": 18.8, "mean_absolute_difference_in_changes_between_members_as_percent_of_their_mean_size": 15.1}}}, {"quantity": "the energy added on the terrace, relative to that in the terrace, in eV", "methods_and_checks": ["Single points in VASP on PBEsol's structures, each stretched to the method's own bulk lattice, at 0 K and with no reconstruction. The method missed our check of whether guests gather at steps: r²SCAN+rVV10 matched 27 of 29 observations on our usual k-mesh, but so does always guessing steps. The cell's size is the largest numerical error that we found. In PBEsol tests of guests on Cu, Mo and Ru, terraces about 1.5 times as wide moved the binding by 0.01 to 0.12 eV, which is 5 to 40% of those over 0.1 eV."], "members": [{"member": "Ag", "note": "The single points leave forces of up to 0.44 eV/Å in RPBE, so relaxing further in that method would change the energy more than usual.", "r²SCAN+rVV10": 0.18, "PBEsol": 0.18, "RPBE": -0.11}, {"member": "Al", "r²SCAN+rVV10": 1.26, "PBEsol": 1.22, "RPBE": 1.21}, {"member": "Au", "note": "The single points leave forces of up to 0.36 eV/Å in RPBE, so relaxing further in that method would change the energy more than usual.", "r²SCAN+rVV10": 0.59, "PBEsol": 0.64, "RPBE": 0.23}, {"member": "Co", "PBEsol": 1.01, "RPBE": 0.82, "LDA": 1.09}, {"member": "Cu", "r²SCAN+rVV10": 0.65, "PBEsol": 0.6, "RPBE": 0.43}, {"member": "In", "r²SCAN+rVV10": 0.81, "PBEsol": 0.74, "RPBE": 0.55}, {"member": "Mn", "note": "The single points leave forces of up to 0.88 eV/Å in r²SCAN+rVV10 and 0.39 eV/Å in RPBE, so relaxing further in those methods would change the energy more than usual. In r²SCAN+rVV10 the guest's moment differs by up to 1.3 μB from that with which its site was relaxed, so the structure may not suit that state. In r²SCAN+rVV10 the host itself takes up moments whose sizes add up to as much as 5 μB, so that method's values are for a magnetised slab.", "r²SCAN+rVV10": 0.66, "PBEsol": 0.86, "RPBE": 0.68}, {"member": "Mo", "r²SCAN+rVV10": 1.45, "PBEsol": 1.53, "RPBE": 1.31}, {"member": "Si", "r²SCAN+rVV10": 0.8, "PBEsol": 0.88, "RPBE": 0.75}, {"member": "Sn", "r²SCAN+rVV10": 0.78, "PBEsol": 0.76, "RPBE": 0.59}, {"member": "W", "r²SCAN+rVV10": 1.92, "PBEsol": 1.96, "RPBE": 1.73}], "agreement": {"margin": 0.05, "all methods": {"on_each_member's_sign": {"agree": 10, "disagree": 1}, "on_each_pair's_order": {"agree": 47, "disagree": 2, "too_close_to_tell": 6}}, "RPBE against PBEsol": {"on_each_member's_sign": {"agree": 10, "disagree": 1}, "on_each_pair's_order": {"agree": 52, "disagree": 0, "too_close_to_tell": 3}, "mean_difference": -0.199, "mean_absolute_difference_as_percent_of_the_mean_size": 21.1, "mean_absolute_difference_in_changes_between_members_as_percent_of_their_mean_size": 19.5}, "r²SCAN+rVV10 against PBEsol": {"on_each_member's_sign": {"agree": 10, "disagree": 0}, "on_each_pair's_order": {"agree": 37, "disagree": 2, "too_close_to_tell": 6}, "mean_difference": -0.027, "mean_absolute_difference_as_percent_of_the_mean_size": 6.7, "mean_absolute_difference_in_changes_between_members_as_percent_of_their_mean_size": 16.1}}}]}